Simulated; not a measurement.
{"title": "Diffusion of Nb through TiSi, as an interstitial", "series": ["Guests in TiSi, between the sites", "Nb in silicides, between the sites"], "method": "Plane-wave PAW DFT in our DFT code, in a neutral periodic cell of the ideal crystal, of fixed size, at 0 K, with no zero-point energy or spin–orbit coupling. The learned potential PET-MAD-S 1.6 proposed starting structures, and gives none of the values. r²SCAN relaxed them with quicker settings: a 2×2×2 k-mesh, a smearing of 0.2 eV, coarser grids, larger cores for a host's late metals, and plane waves that fade out around 390 eV. r²SCAN's energies are single points at those structures, on a 6×6×5 mesh (interpolated from a coarser one) with that cutoff at 390 eV and a search for lower electronic and magnetic states, and are extrapolated from a smearing of 0.1 eV to none. PBEsol, RPBE and optB86b-vdW gave single points on the coarse mesh, with spin only where r²SCAN has moments and with those structures stretched to each one's own lattice, and take r²SCAN's correction for the mesh.", "search": "Since a low form had been set aside, a wider search let a displaced atom go about 5.9 Å from the guest, in place of 4.7. That one isn't kept. In the one that is, the potential found 36 forms and tried 159 paths between them. Over all the searches, r²SCAN made 67 relaxations, screened the saddles that could matter by single points, and made 74 climbing-image elastic bands, from bent starts. No saddle's vibrations were calculated. The search lets the guest push out a host atom that stays near, but adds no other defect to the ideal crystal. This is diffusion through the perfect lattice, while in a real film grain boundaries are often much faster.", "definitions": "The migration barrier is the highest saddle of the lowest path found on which the guest can travel without end, over the defect's lowest form. The highest saddle over the guest's own element is the solution energy plus the barrier. The guest comes from body-centred cubic Nb. A relaxation volume is by how much the defect would swell the crystal at a fixed shape (which the bulk modulus also assumes), and directions are on the conventional cell's three axes.", "known_errors": "Interstitials' barriers in compounds haven't been checked against measurements. In tests, a final mesh 1.6 times as dense moved 9 barriers by 0.01 eV on average (0.4% of their size, and 0.03 eV at most), and 21 vacancies' formation energies by 0.03 eV on average (1.4% of their size, and 0.13 eV at most). Cells of twice the size moved 14 barriers by 0.09 eV on average (3.0% of their size, and 0.39 eV at most), and 12 vacancies' formation energies by 0.07 eV on average (2.3% of their size, and 0.29 eV at most). VASP in our DFT code's place moved 7 barriers by 0.01 eV on average (0.3% of their size, and 0.02 eV at most), and 4 vacancies' formation energies by 0.01 eV on average (0.3% of their size, and 0.02 eV at most). The search can miss a lower path or form. Of 53 routes that a test searched again, twice as hard and with other potentials, 4 ended with a saddle or a resting form over 0.1 eV lower, and 2 with one that much higher, by up to 23% of the barrier. ", "doubts": ["Some of these results are doubtful; see the notes after them."], "host": {"name": "TiSi", "structure": "FeB type", "space_group": "Pnma (62)", "r²SCAN lattice constants, Å": [6.507, 3.631, 4.99], "r²SCAN bulk modulus, GPa": 155, "supercell": "96 sites, at least 11.91 Å from their images", "formation energy, eV per atom": {"r²SCAN": -0.81, "PBEsol": -0.85, "RPBE": -0.74, "optB86b-vdW": -0.77}, "r²SCAN mean Bader charges, e": {"Ti": 1.26, "Si": -1.26}, "r²SCAN chemical potentials, in eV from the pure elements'": {"Ti-rich": {"Ti": 0.0, "Si": -1.61}, "Si-rich": {"Ti": -1.61, "Si": 0.0}}}, "values": {"migration barrier, eV": {"r²SCAN": 1.59, "PBEsol": 1.53, "RPBE": 1.48, "optB86b-vdW": 1.47}, "solution energy, eV": {"r²SCAN": 5.31, "PBEsol": 5.13, "RPBE": 4.97, "optB86b-vdW": 5.09}, "highest saddle over the guest's own element, eV": {"r²SCAN": 6.9, "PBEsol": 6.66, "RPBE": 6.45, "optB86b-vdW": 6.56}, "directions": "That barrier is for travel within the (1 0 0) plane or any equivalent.", "migration barrier in all three dimensions, eV": {"r²SCAN": 1.63, "PBEsol": 1.57, "RPBE": 1.5, "optB86b-vdW": 1.5}, "with the guest never resting on a host atom's site": {"lowest such form over the lowest of all, eV": {"r²SCAN": 0.78, "PBEsol": 0.72, "RPBE": 0.77, "optB86b-vdW": 0.7}, "migration barrier from that form, eV": {"r²SCAN": 0.84, "PBEsol": 0.85, "RPBE": 0.74, "optB86b-vdW": 0.8}}, "agreement": "r²SCAN, PBEsol, RPBE and optB86b-vdW put the migration barrier from 1.47 to 1.59 eV, a spread of 8% of r²SCAN's value."}, "rates": {"about": "Each is log₁₀ of a rate in s⁻¹, as ν exp(−E/kT) with that functional's energy. ν is 1.9 THz, the frequency in a sine-shaped well of the limiting hop's r²SCAN height, length and mass. That leaves out the entropy and the number of equivalent hops, which can add two or more decades, and an error of 0.1 eV is 0.75 decades at 400 °C.", "one interstitial's passages over the highest saddle": {"100 °C": {"r²SCAN": -9.2, "PBEsol": -8.4, "RPBE": -7.8, "optB86b-vdW": -7.5}, "400 °C": {"r²SCAN": 0.4, "PBEsol": 0.8, "RPBE": 1.2, "optB86b-vdW": 1.3}, "800 °C": {"r²SCAN": 4.8, "PBEsol": 5.1, "RPBE": 5.3, "optB86b-vdW": 5.4}}}, "the lowest form, in r²SCAN": {"form": "The guest is on a site of Ti, 0.11 Å from its centre. An atom of Ti (3.2 Å from the guest) stands on a site of Si. An atom of Si (3.1 Å from the guest) lies off the sites, 2.27 Å from an atom of Ti.", "guest's nearest atoms' distances, Å": {"Si": [2.58, 2.6, 2.6, 2.62, 2.62, 2.8, 3.07], "Ti": [3.2, 3.24, 3.24, 3.26, 3.26]}, "guest's Bader charge, e": 0.91, "guest's Bader volume, Å³": 15.4, "guest's moment, μB": -0.01, "relaxation volume, Å³": 25.6, "atoms around the guest (x y z from it, Å)": "Si 1.04 0.00 -2.36; Si -1.84 -1.83 0.10; Si -1.84 1.84 0.10; Si 1.48 -1.81 1.18; Si 1.48 1.81 1.18; Si 0.92 0.00 2.64; Si -1.19 0.00 -2.83; Ti -2.94 0.00 -1.25; Ti 2.38 1.84 -1.21; Ti 2.38 -1.84 -1.21; Ti -0.90 -1.83 2.54; Ti -0.90 1.83 2.54; Ti -0.84 2.21 -2.42; Ti -0.84 -2.21 -2.42; Ti -3.14 0.00 1.37"}, "the highest saddle, in r²SCAN": {"on a hop in which": "the guest moves 3.17 Å, an atom of Ti moves 3.11 Å, an atom of Ti moves 2.85 Å, an atom of Ti moves 1.19 Å and an atom of Ti moves 1.18 Å", "guest's nearest atoms' distances, Å": {"Ti": [2.09, 2.47, 2.61, 2.63], "Si": [2.43, 2.44, 2.48]}, "guest's Bader charge, e": -0.12, "guest's Bader volume, Å³": 15.6, "guest's moment, μB": 0.0, "relaxation volume, Å³": 27.6, "atoms around the guest (x y z from it, Å)": "Ti -0.16 -1.76 -1.11; Si -2.16 0.70 -0.88; Si 0.90 -1.24 1.90; Ti -1.24 0.76 1.99; Si 1.44 0.62 -1.92; Ti 2.44 0.65 0.67; Ti -0.13 2.52 -0.74; Si -2.45 -1.16 0.63; Si 0.77 2.37 1.68; Ti -1.01 0.58 -3.16"}, "path": {"about": "Energies here are r²SCAN's with the quicker settings, over form A, which is the lowest with the final ones. These hops can be repeated without end, and each round advances the guest by 2.5 Å along [0 0 1] on average.", "forms": {"A": {"energy, eV": 0.0, "form": "The guest is on a site of Ti, 0.11 Å from its centre. An atom of Ti (3.2 Å from the guest) stands on a site of Si. An atom of Si (3.1 Å from the guest) lies off the sites, 2.27 Å from an atom of Ti."}, "B": {"energy, eV": 0.15, "form": "The guest is on a site of Ti, 0.06 Å from its centre. Empty or shared site: Ti (3.5 Å from the guest). An atom of Ti (3.3 Å from the guest) lies off the sites, 1.93 Å from an atom of Ti. An atom of Ti (4.1 Å from the guest) lies off the sites, 1.93 Å from an atom of Ti."}, "C": {"energy, eV": 0.14, "form": "The guest is on a site of Ti, 0.06 Å from its centre. Empty or shared site: Ti (3.3 Å from the guest). An atom of Ti (2.9 Å from the guest) lies off the sites, 1.93 Å from an atom of Ti. An atom of Ti (4.0 Å from the guest) lies off the sites, 1.93 Å from an atom of Ti."}, "D": {"energy, eV": 0.12, "form": "The guest is on a site of Ti, 0.03 Å from its centre. Empty or shared site: Ti (3.7 Å from the guest). An atom of Ti (3.2 Å from the guest) lies off the sites, 1.93 Å from an atom of Ti. An atom of Ti (4.2 Å from the guest) lies off the sites, 1.93 Å from an atom of Ti."}, "E": {"energy, eV": 0.13, "form": "The guest is on a site of Ti, 0.05 Å from its centre. Empty or shared site: Ti (3.2 Å from the guest). An atom of Ti (3.2 Å from the guest) lies off the sites, 1.93 Å from an atom of Ti. An atom of Ti (4.0 Å from the guest) lies off the sites, 1.93 Å from an atom of Ti."}, "F": {"energy, eV": 0.13, "form": "The guest is on a site of Ti, 0.05 Å from its centre. Empty or shared site: Ti (3.6 Å from the guest). An atom of Ti (3.4 Å from the guest) lies off the sites, 1.93 Å from an atom of Ti. An atom of Ti (4.2 Å from the guest) lies off the sites, 1.93 Å from an atom of Ti."}, "G": {"energy, eV": 0.15, "form": "The guest is on a site of Ti, 0.08 Å from its centre. Empty or shared site: Ti (3.2 Å from the guest). An atom of Ti (3.4 Å from the guest) lies off the sites, 1.93 Å from an atom of Ti. An atom of Ti (3.5 Å from the guest) lies off the sites, 1.93 Å from an atom of Ti."}}, "hops": [{"from": "A", "to": "B", "in which": "an atom of Ti moves 2.06 Å and an atom of Si moves 1.81 Å", "top, eV": 0.91}, {"from": "B", "to": "C", "in which": "an atom of Ti moves 1.72 Å, an atom of Ti moves 1.09 Å and an atom of Ti moves 1.08 Å", "top, eV": 0.82}, {"from": "C", "to": "D", "in which": "the guest moves 3.17 Å, an atom of Ti moves 3.11 Å, an atom of Ti moves 2.85 Å, an atom of Ti moves 1.19 Å and an atom of Ti moves 1.18 Å", "top, eV": 1.59}, {"from": "D", "to": "E", "in which": "an atom of Ti moves 1.72 Å, an atom of Ti moves 1.08 Å and an atom of Ti moves 1.07 Å", "top, eV": 0.81}, {"from": "E", "to": "F", "in which": "an atom of Ti moves 2.41 Å, an atom of Ti moves 1.17 Å and an atom of Ti moves 1.09 Å", "top, eV": 0.72}, {"from": "F", "to": "G", "in which": "an atom of Ti moves 1.67 Å and an atom of Ti moves 1.03 Å", "top, eV": 0.46}, {"from": "G", "to": "C", "in which": "an atom of Ti moves 1.7 Å and an atom of Ti moves 1.63 Å", "top, eV": 0.58}, {"from": "C", "to": "B", "in which": "an atom of Ti moves 1.72 Å, an atom of Ti moves 1.09 Å and an atom of Ti moves 1.08 Å", "top, eV": 0.82}, {"from": "B", "to": "A", "in which": "an atom of Ti moves 2.06 Å and an atom of Si moves 1.81 Å", "top, eV": 0.91}]}, "notes_on_the_results": {"doubts": ["The search stopped with hops still untried that might give a lower path."]}, "run_times": ["r²SCAN relaxation of the perfect supercell, in our DFT code (96 atoms): 67 s on 16 vCPUs (AMD EPYC).", "r²SCAN single points at the full cutoff, on the fine mesh with a search for lower electronic states, and on the coarse mesh, in our DFT code, 6 runs (96 to 97 atoms): 18 to 36 s each on one H100.", "single points in PBEsol, RPBE, optB86b-vdW, in our DFT code, 2 runs (96 to 97 atoms): 13 to 60 s each on one H100.", "relaxations of a reference crystal or molecule in each functional, in our DFT code, 8 runs (1 to 8 atoms): 5 to 53 s each on 8 vCPUs (AMD EPYC).", "a search for forms and paths with the learned potential PET-MAD-S 1.6, which only proposes structures, 2 runs (97 atoms): 2,564 to 2,807 s each on 8 vCPUs (AMD EPYC).", "a stretch of the search for the lowest path, which is many r²SCAN relaxations and elastic bands, in our DFT code, 2 runs (97 atoms): 1,948 to 2,102 s each on one H100."]}